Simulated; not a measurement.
{"formula": "CuMnCr4Se8", "space_group": "F-43m", "property": "orbital make-up of the electronic states", "method": {"name": "r²SCAN, with Löwdin's projections of the states", "program": "our DFT code", "known_error": "In our tests on 61 crystals, our DFT code and VASP agreed within 0.05 eV on a centre and 1 point on a share nine times in ten, but another choice of orbitals often changes a share by 10 to 60% of itself, and typically moves a centre by 0.1 eV, or by 0.3 for an early metal's d and 0.7 for a metal's p."}, "notes": ["Our DFT code projects the states on free atoms' orbitals, made orthogonal by Löwdin's method, and our own script averages over energy, so counts and shares are approximate.", "A shell's centre is the mean energy of the middle 80% of its filled states, over all its element's atoms, and its marks are the means around their 10% and 90% points. Its count includes its share of the bonds, so a formally empty shell has one too.", "Energies are from the Fermi level, and states are counted down to −12 eV, or −17 for Cr 3d and Se 4p. A shell may have gaps between its marks, so its centre is a mean and needn't be a level. Weight in a distant band can pull a mark far out, and the centre too.", "Densities of states are of both spins, and are converged to about 5%, except beside narrow peaks and in dips. Those at the Fermi level are averaged over about 0.1 eV, so beside a steep edge they take in its tail.", "The rest of the states lies in shells that aren't named, such as most elements' outer s, or in no orbital, as between the atoms. Most metals' empty p shells aren't projected on, so their neighbours' counts and shares take in part of that weight.", "These states are calculated without spin–orbit coupling, which would split Se 4p.", "The remaining notes are on the crystal's structure and ground state.", "Without a U, r²SCAN can turn an insulating sulfide or selenide with moments into a metal, as r²SCAN did GaV₄S₈ in our tests, though most such metals had no gap in HSE06 either.", "r²SCAN can give a metal moments that are too large, or that the real one lacks, and can choose the wrong order."], "caution": "The crystal's structure or ground state is in some doubt; see the notes after the results.", "values": {"filled_shells": {"Cu 3d": {"electrons_per_atom": 9.7, "centre_eV": -1.99, "lower_mark_eV": -3.4, "upper_mark_eV": -0.8}, "Mn 3d": {"electrons_per_atom": 5.3, "centre_eV": -3.36, "lower_mark_eV": -4.6, "upper_mark_eV": -1.7}, "Cr 3d": {"electrons_per_atom": 4.7, "centre_eV": -2.2, "lower_mark_eV": -4.7, "upper_mark_eV": -1.0}, "Se 4p": {"electrons_per_atom": 4.7, "centre_eV": -3.06, "lower_mark_eV": -5.0, "upper_mark_eV": -1.0}}, "states_at_the_fermi_level_per_eV_per_atom": 0.27, "mean_states_per_eV_per_atom_in_ranges_from_the_fermi_level": {"−1.5 to 0 eV": 0.76, "−0.3 to 0 eV": 0.29, "0 to 0.3 eV": 0.19, "0 to 1.5 eV": 0.13}, "shares_at_the_fermi_level_percent": {"Se 4p": 65, "Cr 3d": 18, "Cu 3d": 10, "Mn 3d": 4, "the rest": 4}, "states_at_the_fermi_level_per_eV_per_atom_of_its_element": {"Cu 3d": 0.36, "Mn 3d": 0.13, "Cr 3d": 0.17, "Se 4p": 0.3}}, "structure": {"cell": {"a": 10.514}, "sites": [["Cu", "4a", 0, 0, 0], ["Mn", "4c", 0.25, 0.25, 0.25], ["Cr", "16e", 0.6271, 0.6271, 0.6271], ["Se", "16e", 0.3851, 0.3851, 0.3851], ["Se", "16e", 0.8675, 0.8675, 0.8675]], "relaxed_in": "r²SCAN", "starting_structure": "a guess, made by putting other elements into another crystal's structure, and relaxing or resizing it with learned potentials"}, "ground_state": {"method": "r²SCAN", "program": "our DFT code", "energy_above_hull_meV_per_atom": 1, "magnetic_order": "ferromagnetic"}, "notes_on_the_results": {"notes": ["Within 1.5 eV of the Fermi level the density of states, per eV and atom and averaged over about 0.1 eV, is highest (1.82) at the lower end of that range. Unaveraged, it is under 0.002, as in a gap or a very light band, from about +0.48 to +0.93 eV.", "The remaining notes are on the crystal's structure and ground state.", "The Mn ions lie on a symmetry axis and, by a rough count from the net moment, may have their d level partly filled, and no run started from a Jahn–Teller distortion that alternates from ion to ion. So r²SCAN could have missed a gap that needs such a distortion, or an order of the orbitals or charges.", "The ground state's Fermi level lies about 0.5 eV below a gap of about 0.5 eV, with 1 hole between them for every 14 atoms."]}, "run_times": {"this_property": ["Our DFT code, r²SCAN single point with density of states (14 atoms, 6×6×6 k-mesh, 11×11×11 k-mesh for the density of states, spin-polarised): 70 s on 16 vCPUs (AMD EPYC)."]}}